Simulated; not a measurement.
{"formula": "MgIn11", "space_group": "P4/mmm", "property": "orbital make-up of the electronic states", "method": {"name": "r²SCAN, with Löwdin's projections of the states", "program": "our DFT code", "known_error": "In our tests on 61 crystals, our DFT code and VASP agreed within 0.05 eV on a centre and 1 point on a share nine times in ten, but another choice of orbitals often changes a share by 10 to 60% of itself, and typically moves a centre by 0.1 eV, or by 0.3 for an early metal's d and 0.7 for a metal's p."}, "notes": ["Our DFT code projects the states on free atoms' orbitals, made orthogonal by Löwdin's method, and our own script averages over energy, so counts and shares are approximate.", "A shell's centre is the mean energy of the middle 80% of its filled states, over all its element's atoms, and its marks are the means around their 10% and 90% points. Its count includes its share of the bonds, so a formally empty shell has one too.", "Energies are from the Fermi level, and states are counted down to −17 eV. A shell may have gaps between its marks, so its centre is a mean and needn't be a level. Weight in a distant band can pull a mark far out, and the centre too.", "Densities of states are of both spins, and are converged to about 5%, except beside narrow peaks and in dips. Those at the Fermi level are averaged over about 0.1 eV, so beside a steep edge they take in its tail.", "The rest of the states lies in shells that aren't named, such as most elements' outer s, or in no orbital, as between the atoms. Most metals' empty p shells aren't projected on, so their neighbours' counts and shares take in part of that weight.", "These states are calculated without spin–orbit coupling, which would split In 5p."], "values": {"filled_shells": {"In 5s": {"electrons_per_atom": 1.3, "centre_eV": -4.6, "lower_mark_eV": -8.4, "upper_mark_eV": -1.0}, "In 5p": {"electrons_per_atom": 1.8, "centre_eV": -3.5, "lower_mark_eV": -7.7, "upper_mark_eV": -0.6}}, "states_at_the_fermi_level_per_eV_per_atom": 0.41, "mean_states_per_eV_per_atom_in_ranges_from_the_fermi_level": {"−1.5 to 0 eV": 0.43, "−0.3 to 0 eV": 0.46, "0 to 0.3 eV": 0.4, "0 to 1.5 eV": 0.44}, "shares_at_the_fermi_level_percent": {"In 5p": 66, "In 5s": 29, "the rest": 5}, "states_at_the_fermi_level_per_eV_per_atom_of_its_element": {"In 5s": 0.13, "In 5p": 0.29}}, "structure": {"cell": {"a": 4.5, "c": 15.195}, "sites": [["Mg", "1a", 0, 0, 0], ["In", "1c", 0.5, 0.5, 0], ["In", "2e", 0, 0.5, 0.5], ["In", "2g", 0, 0, 0.3292], ["In", "2h", 0.5, 0.5, 0.327], ["In", "4i", 0, 0.5, 0.157]], "relaxed_in": "r²SCAN", "starting_structure": "a guess, made by putting other elements into another crystal's structure, and relaxing or resizing it with learned potentials"}, "ground_state": {"method": "r²SCAN", "program": "our DFT code", "energy_above_hull_meV_per_atom": 22, "magnetic_order": "none"}, "notes_on_the_results": {"notes": ["Within 1.5 eV of the Fermi level the density of states, per eV and atom and averaged over about 0.1 eV, is highest (0.50) at +0.90 eV. Within 1.5 eV of the Fermi level it is lowest (0.38) at +0.30 eV."]}, "run_times": {"this_property": ["Our DFT code, r²SCAN single point with density of states (12 atoms, 192 k-points, 1,125-point k-mesh for the density of states): 21 s on 16 vCPUs (AMD EPYC)."]}}